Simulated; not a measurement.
{"series": "Thermal ALD on tetragonal MoSi₂(112) from Mo((CH3)3CN)2(N(CH3)2)2", "what_changes": "the co-reactant", "about": "These values are gathered from the members' own records, and the series may have further members that aren't given here. A pair of members is compared in the methods that have both. The methods disagree on it if two put it in opposite orders, each by more than any stated margin, and it's otherwise too close to tell if one is within that margin. Signs are counted likewise. A percentage is null where the mean size is within the margin. Agreement between methods doesn't show that they're right.", "quantities": [{"quantity": "the lowest temperature at which the film grows, limited or not, in K", "methods_and_checks": ["Our own mean-field simulations of thermal ALD on one face of the film, every 25 °C from 50 to 650 °C, with rate constants from plane-wave DFT: rev-vdW-DF2's structures and vibrations, and each functional's single points. Doses are 10 Pa of the precursor for 2 s and 100 Pa of each co-reactant for 10 s. optB88-vdW is close kin to rev-vdW-DF2, and RPBE has no dispersion, which can give a molecule a false barrier to landing. The model has only the film's own surface and buries free carbon only where a quantity says so, so it can miss the decomposition that ends a real window. It assumes that by-products never return, so that an uphill cycle can run, that a dose of Si or B limits itself, and that just one layer of a compound film can react in a cycle, and mixes freely. It also assumes that H and a co-reactant's own species don't crowd the precursor's, though in DFT's layers they do. Many windows rest on that, so a note gives rev-vdW-DF2's value with shared crowding where it differs. Each cycle has its own list of steps, whose choice can change a carbon-bearing precursor's growth hundreds of times, and decide whether there is any. A full layer can jam, since a step's products need their whole size in it, which can give a false lack of growth. Growth can be very sensitive to those sizes: making one residue 7% smaller cut one cycle's a hundredfold, and giving fragments that differ only in H their own sizes, in place of one, moved some onsets by over 200 K, in several functionals alike. Growth counts as the film's where it's near its composition, the precursor doesn't go on depositing with its residues, and no one foreign solid stays favoured, with over one atom a nm² of its foreign elements on the face, through all the doses (in unlimited growth, the precursor's) of the last cycle, or of most of the last ones where they swing. One usually is after some dose, so a real film may be impure. Growth doesn't count as self-limited where a longer dose of the precursor, or of a co-reactant with Al or Zn, was found to raise the deposit steeply, to several layers. All four functionals put every checked deposition from a halide, a carbonyl or RuO4 too far uphill, by about half of its enthalpy's mean size, so a lack of growth, or etching, may be false even where they agree. This model missed our pass mark against published processes (70% of each outcome right, and temperatures within 50 K, better than guessing their median and 75% in order). So did an earlier version, whose cases guided its changes. It ran at its own doses, on flat faces, and is fitted to no case, but wasn't built blind to any. Growth counted, self-limited or not, at any temperature that the paper tried, unless one foreign solid stayed favoured. The figures are rev-vdW-DF2's. Its new cases are too few for a pass. Of 6 processes that grew the metal, it grew it in 3, but all of those are just old cases with one more dose. In 6 that grew an oxide or a nitride, it grew no metal, but nothing else either. For 7 precursors, its temperatures of decomposition were a mean 219 K from the published ones (42% of the absolute temperature; +162 K with its sign), or 120 K (23%; +40 K) if their carbon can become graphite, against 85 K for guessing their median. Many of the published ones are only upper bounds, and one is disputed. On the old cases, which are no test of the changes, it grew the metal in 19 of the 24 that did (RPBE in 4, and rev-vdW-DF2 in 2 if every adsorbate crowds every other), and wrongly in 3 of the 11 that didn't. It was off by 78 K (16%; +58 K) in 18 lowest reported temperatures of growth, against 47 K for guessing, and by 267 K (50%; +255 K) in 8 of decomposition, or 126 K (24%; +37 K) with graphite, against 86 K. Temperatures outside 50 to 650 °C count as those ends, and without graphite 9 of the 15 precursors didn't decompose below 650 °C. Most of the processes that grew the metal burn the ligands of Ru, Rh or Ir, and none confirms the model's growth from a chloride, or of a silicide or an aluminide. The model also missed our pass mark on published processes for Co, Cu, Ni, Pt, W and four nitrides, with no silicide or aluminide among them. They were listed beforehand, but the model was then changed after runs on closely related cycles, and a few weren't calculated. In rev-vdW-DF2 it grew the metal in 13 of 15 that did (7 if every adsorbate crowds every other, and 4 in RPBE), though two of those were only a Cu precursor's own decomposition. The count stayed at 13 until more of nitrogen's steps were added, which made it 14, but that came after these results had been seen, so the gain is no test. It grew the metal in just 2 of 12 more that had been set aside as poorer tests. It grew a conducting nitride in 2 of 10 that did, and only from 450 °C. Of 28 that gave an oxide, another nitride or nothing, it wrongly grew the conductor in 11 (4 with that crowding), and nothing in 14. With O₂ or O₃ as the only co-reactant, all 12 processes of Co, Cu, Ni and W really gave oxides, but it gave the metal in 7. It was off by a mean 122 K (23% of the absolute temperature; +89 K with its sign) in 11 lowest reported temperatures of growth, most of all on the nitrides, against 79 K for guessing their median. In 11 temperatures of decomposition, many only bounds and none on Cu or Ni, it was off by 264 K (51%; +264 K), or 135 K (26%; +84 K) with graphite, against 66 K. Those figures count as 650 °C the 2 that didn't grow below that, and the 7 that didn't decompose (1 with graphite)."], "members": [{"member": "Si2Cl6 and then H2", "note": "None up to 923 K in rev-vdW-DF2, r²SCAN+rVV10, optB88-vdW and RPBE. The cycles already deposit from 723 K in rev-vdW-DF2 (solid Si3N4), and only the favouring of that solid keeps this from counting. How much of it would form wasn't calculated. Any metal from the precursor by itself grows at this compound face's rates, though it would soon cover the face, so such growth may be false. The precursor's carbon has no sink in the model's main runs, so any that stays shuts the face, and limits the growth by assumption. A lack of deposition by the precursor alone, or a window's upper end, is therefore no sign that it's stable. In the other limit, if its carbon can also become graphite with no barrier, which may be too easy, the precursor alone first goes on depositing at 500 °C in rev-vdW-DF2. Only bare C atoms and chains become graphite, so any other fragments can jam the face, and delay that by over 100 K. Near or below the simulated amounts of N*, DFT's layers rebuild the face or react, so their saturation is unsure, and a real face may go on reacting."}, {"member": "Si2H6", "note": "None up to 923 K in rev-vdW-DF2, r²SCAN+rVV10, optB88-vdW and RPBE. Any metal from the precursor by itself grows at this compound face's rates, though it would soon cover the face, so such growth may be false. The precursor's carbon has no sink in the model's main runs, so any that stays shuts the face, and limits the growth by assumption. A lack of deposition by the precursor alone, or a window's upper end, is therefore no sign that it's stable. In the other limit, if its carbon can also become graphite with no barrier, which may be too easy, the precursor alone first goes on depositing at 500 °C in rev-vdW-DF2. Only bare C atoms and chains become graphite, so any other fragments can jam the face, and delay that by over 100 K. Near or below the simulated amounts of N* and Si*, DFT's layers rebuild the face or react, so their saturation is unsure, and a real face may go on reacting."}, {"member": "Si3H8", "note": "None up to 923 K in rev-vdW-DF2, r²SCAN+rVV10, optB88-vdW and RPBE. Any metal from the precursor by itself grows at this compound face's rates, though it would soon cover the face, so such growth may be false. The precursor's carbon has no sink in the model's main runs, so any that stays shuts the face, and limits the growth by assumption. A lack of deposition by the precursor alone, or a window's upper end, is therefore no sign that it's stable. In the other limit, if its carbon can also become graphite with no barrier, which may be too easy, the precursor alone first goes on depositing at 500 °C in rev-vdW-DF2. Only bare C atoms and chains become graphite, so any other fragments can jam the face, and delay that by over 100 K. Near or below the simulated amounts of N* and Si*, DFT's layers rebuild the face or react, so their saturation is unsure, and a real face may go on reacting."}, {"member": "SiCl4 and then H2", "note": "None up to 923 K in rev-vdW-DF2, r²SCAN+rVV10, optB88-vdW and RPBE. The cycles already deposit from 723 K in rev-vdW-DF2 (solid Si3N4) and 773 K in optB88-vdW (solid Si3N4), and only the favouring of that solid keeps this from counting. How much of it would form wasn't calculated. Any metal from the precursor by itself grows at this compound face's rates, though it would soon cover the face, so such growth may be false. The precursor's carbon has no sink in the model's main runs, so any that stays shuts the face, and limits the growth by assumption. A lack of deposition by the precursor alone, or a window's upper end, is therefore no sign that it's stable. In the other limit, if its carbon can also become graphite with no barrier, which may be too easy, the precursor alone first goes on depositing at 500 °C in rev-vdW-DF2. Only bare C atoms and chains become graphite, so any other fragments can jam the face, and delay that by over 100 K. Near or below the simulated amounts of N*, DFT's layers rebuild the face or react, so their saturation is unsure, and a real face may go on reacting."}, {"member": "SiH2I2", "note": "None up to 923 K in rev-vdW-DF2, r²SCAN+rVV10, optB88-vdW and RPBE. Any metal from the precursor by itself grows at this compound face's rates, though it would soon cover the face, so such growth may be false. The precursor's carbon has no sink in the model's main runs, so any that stays shuts the face, and limits the growth by assumption. A lack of deposition by the precursor alone, or a window's upper end, is therefore no sign that it's stable. In the other limit, if its carbon can also become graphite with no barrier, which may be too easy, the precursor alone first goes on depositing at 500 °C in rev-vdW-DF2. Only bare C atoms and chains become graphite, so any other fragments can jam the face, and delay that by over 100 K. Near or below the simulated amounts of N* and Si*, DFT's layers rebuild the face or react, so their saturation is unsure, and a real face may go on reacting."}, {"member": "SiH3CH3", "note": "None up to 923 K in r²SCAN+rVV10 and RPBE. With shared crowding, none. The cycles already deposit from 723 K in rev-vdW-DF2 (solid Si3N4), 798 K in r²SCAN+rVV10 (solid Si3N4) and 748 K in optB88-vdW (solid Si3N4), and only the favouring of that solid keeps this from counting. How much of it would form wasn't calculated. Any metal from the precursor by itself grows at this compound face's rates, though it would soon cover the face, so such growth may be false. The precursor's carbon has no sink in the model's main runs, so any that stays shuts the face, and limits the growth by assumption. A lack of deposition by the precursor alone, or a window's upper end, is therefore no sign that it's stable. In the other limit, if its carbon can also become graphite with no barrier, which may be too easy, the precursor alone first goes on depositing at 500 °C in rev-vdW-DF2. Only bare C atoms and chains become graphite, so any other fragments can jam the face, and delay that by over 100 K. Near or below the simulated amounts of N* and Si*, DFT's layers rebuild the face or react, so their saturation is unsure, and a real face may go on reacting.", "rev-vdW-DF2": 798.0, "optB88-vdW": 848.0}, {"member": "SiH3Cl", "note": "None up to 923 K in rev-vdW-DF2, r²SCAN+rVV10, optB88-vdW and RPBE. Any metal from the precursor by itself grows at this compound face's rates, though it would soon cover the face, so such growth may be false. The precursor's carbon has no sink in the model's main runs, so any that stays shuts the face, and limits the growth by assumption. A lack of deposition by the precursor alone, or a window's upper end, is therefore no sign that it's stable. In the other limit, if its carbon can also become graphite with no barrier, which may be too easy, the precursor alone first goes on depositing at 500 °C in rev-vdW-DF2. Only bare C atoms and chains become graphite, so any other fragments can jam the face, and delay that by over 100 K. Near or below the simulated amounts of N* and Si*, DFT's layers rebuild the face or react, so their saturation is unsure, and a real face may go on reacting."}, {"member": "SiH3N(CH3)2", "note": "None up to 923 K in rev-vdW-DF2, r²SCAN+rVV10 and RPBE. The cycles already deposit from 673 K in rev-vdW-DF2 (solid Si3N4) and 723 K in r²SCAN+rVV10 (solid Si3N4), and only the favouring of that solid keeps this from counting. How much of it would form wasn't calculated. Any metal from the precursor by itself grows at this compound face's rates, though it would soon cover the face, so such growth may be false. At 350 to 400 °C in rev-vdW-DF2; 325 to 375 °C in r²SCAN+rVV10; 375 to 450 °C in optB88-vdW the deposit rises in step with the precursor's dose, though the precursor alone deposits almost nothing. That run has only the shared steps, and may crowd the precursor's own O, N or Si differently, so either result may be false. The precursor's carbon has no sink in the model's main runs, so any that stays shuts the face, and limits the growth by assumption. A lack of deposition by the precursor alone, or a window's upper end, is therefore no sign that it's stable. In the other limit, if its carbon can also become graphite with no barrier, which may be too easy, the precursor alone first goes on depositing at 500 °C in rev-vdW-DF2. Only bare C atoms and chains become graphite, so any other fragments can jam the face, and delay that by over 100 K. Near or below the simulated amounts of N* and Si*, DFT's layers rebuild the face or react, so their saturation is unsure, and a real face may go on reacting.", "optB88-vdW": 723.0}, {"member": "SiH4", "note": "None up to 923 K in rev-vdW-DF2, r²SCAN+rVV10, optB88-vdW and RPBE. Any metal from the precursor by itself grows at this compound face's rates, though it would soon cover the face, so such growth may be false. The precursor's carbon has no sink in the model's main runs, so any that stays shuts the face, and limits the growth by assumption. A lack of deposition by the precursor alone, or a window's upper end, is therefore no sign that it's stable. In the other limit, if its carbon can also become graphite with no barrier, which may be too easy, the precursor alone first goes on depositing at 500 °C in rev-vdW-DF2. Only bare C atoms and chains become graphite, so any other fragments can jam the face, and delay that by over 100 K. Near or below the simulated amounts of N* and Si*, DFT's layers rebuild the face or react, so their saturation is unsure, and a real face may go on reacting."}, {"member": "SiH4 and then H2", "note": "None up to 923 K in rev-vdW-DF2, r²SCAN+rVV10, optB88-vdW and RPBE. The cycles already deposit from 723 K in rev-vdW-DF2 (solid Si3N4), 698 K in r²SCAN+rVV10 (solid Si3N4) and 773 K in optB88-vdW (solid Si3N4), and only the favouring of that solid keeps this from counting. How much of it would form wasn't calculated. Any metal from the precursor by itself grows at this compound face's rates, though it would soon cover the face, so such growth may be false. The precursor's carbon has no sink in the model's main runs, so any that stays shuts the face, and limits the growth by assumption. A lack of deposition by the precursor alone, or a window's upper end, is therefore no sign that it's stable. In the other limit, if its carbon can also become graphite with no barrier, which may be too easy, the precursor alone first goes on depositing at 500 °C in rev-vdW-DF2. Only bare C atoms and chains become graphite, so any other fragments can jam the face, and delay that by over 100 K. Near or below the simulated amounts of N* and Si*, DFT's layers rebuild the face or react, so their saturation is unsure, and a real face may go on reacting."}, {"member": "SiHCl3 and then H2", "note": "None up to 923 K in rev-vdW-DF2, r²SCAN+rVV10, optB88-vdW and RPBE. The cycles already deposit from 723 K in rev-vdW-DF2 (solid Si3N4) and 723 K in r²SCAN+rVV10 (solid Si3N4), and only the favouring of that solid keeps this from counting. How much of it would form wasn't calculated. Any metal from the precursor by itself grows at this compound face's rates, though it would soon cover the face, so such growth may be false. The precursor's carbon has no sink in the model's main runs, so any that stays shuts the face, and limits the growth by assumption. A lack of deposition by the precursor alone, or a window's upper end, is therefore no sign that it's stable. In the other limit, if its carbon can also become graphite with no barrier, which may be too easy, the precursor alone first goes on depositing at 500 °C in rev-vdW-DF2. Only bare C atoms and chains become graphite, so any other fragments can jam the face, and delay that by over 100 K. Near or below the simulated amounts of N*, DFT's layers rebuild the face or react, so their saturation is unsure, and a real face may go on reacting."}]}, {"quantity": "the width of the film's window of self-limited growth up to 400 °C, in K (25 for each temperature in it)", "methods_and_checks": ["Our own mean-field simulations of thermal ALD on one face of the film, every 25 °C from 50 to 650 °C, with rate constants from plane-wave DFT: rev-vdW-DF2's structures and vibrations, and each functional's single points. Doses are 10 Pa of the precursor for 2 s and 100 Pa of each co-reactant for 10 s. optB88-vdW is close kin to rev-vdW-DF2, and RPBE has no dispersion, which can give a molecule a false barrier to landing. The model has only the film's own surface and buries free carbon only where a quantity says so, so it can miss the decomposition that ends a real window. It assumes that by-products never return, so that an uphill cycle can run, that a dose of Si or B limits itself, and that just one layer of a compound film can react in a cycle, and mixes freely. It also assumes that H and a co-reactant's own species don't crowd the precursor's, though in DFT's layers they do. Many windows rest on that, so a note gives rev-vdW-DF2's value with shared crowding where it differs. Each cycle has its own list of steps, whose choice can change a carbon-bearing precursor's growth hundreds of times, and decide whether there is any. A full layer can jam, since a step's products need their whole size in it, which can give a false lack of growth. Growth can be very sensitive to those sizes: making one residue 7% smaller cut one cycle's a hundredfold, and giving fragments that differ only in H their own sizes, in place of one, moved some onsets by over 200 K, in several functionals alike. Growth counts as the film's where it's near its composition, the precursor doesn't go on depositing with its residues, and no one foreign solid stays favoured, with over one atom a nm² of its foreign elements on the face, through all the doses (in unlimited growth, the precursor's) of the last cycle, or of most of the last ones where they swing. One usually is after some dose, so a real film may be impure. Growth doesn't count as self-limited where a longer dose of the precursor, or of a co-reactant with Al or Zn, was found to raise the deposit steeply, to several layers. All four functionals put every checked deposition from a halide, a carbonyl or RuO4 too far uphill, by about half of its enthalpy's mean size, so a lack of growth, or etching, may be false even where they agree. This model missed our pass mark against published processes (70% of each outcome right, and temperatures within 50 K, better than guessing their median and 75% in order). So did an earlier version, whose cases guided its changes. It ran at its own doses, on flat faces, and is fitted to no case, but wasn't built blind to any. Growth counted, self-limited or not, at any temperature that the paper tried, unless one foreign solid stayed favoured. The figures are rev-vdW-DF2's. Its new cases are too few for a pass. Of 6 processes that grew the metal, it grew it in 3, but all of those are just old cases with one more dose. In 6 that grew an oxide or a nitride, it grew no metal, but nothing else either. For 7 precursors, its temperatures of decomposition were a mean 219 K from the published ones (42% of the absolute temperature; +162 K with its sign), or 120 K (23%; +40 K) if their carbon can become graphite, against 85 K for guessing their median. Many of the published ones are only upper bounds, and one is disputed. On the old cases, which are no test of the changes, it grew the metal in 19 of the 24 that did (RPBE in 4, and rev-vdW-DF2 in 2 if every adsorbate crowds every other), and wrongly in 3 of the 11 that didn't. It was off by 78 K (16%; +58 K) in 18 lowest reported temperatures of growth, against 47 K for guessing, and by 267 K (50%; +255 K) in 8 of decomposition, or 126 K (24%; +37 K) with graphite, against 86 K. Temperatures outside 50 to 650 °C count as those ends, and without graphite 9 of the 15 precursors didn't decompose below 650 °C. Most of the processes that grew the metal burn the ligands of Ru, Rh or Ir, and none confirms the model's growth from a chloride, or of a silicide or an aluminide. The model also missed our pass mark on published processes for Co, Cu, Ni, Pt, W and four nitrides, with no silicide or aluminide among them. They were listed beforehand, but the model was then changed after runs on closely related cycles, and a few weren't calculated. In rev-vdW-DF2 it grew the metal in 13 of 15 that did (7 if every adsorbate crowds every other, and 4 in RPBE), though two of those were only a Cu precursor's own decomposition. The count stayed at 13 until more of nitrogen's steps were added, which made it 14, but that came after these results had been seen, so the gain is no test. It grew the metal in just 2 of 12 more that had been set aside as poorer tests. It grew a conducting nitride in 2 of 10 that did, and only from 450 °C. Of 28 that gave an oxide, another nitride or nothing, it wrongly grew the conductor in 11 (4 with that crowding), and nothing in 14. With O₂ or O₃ as the only co-reactant, all 12 processes of Co, Cu, Ni and W really gave oxides, but it gave the metal in 7. It was off by a mean 122 K (23% of the absolute temperature; +89 K with its sign) in 11 lowest reported temperatures of growth, most of all on the nitrides, against 79 K for guessing their median. In 11 temperatures of decomposition, many only bounds and none on Cu or Ni, it was off by 264 K (51%; +264 K), or 135 K (26%; +84 K) with graphite, against 66 K. Those figures count as 650 °C the 2 that didn't grow below that, and the 7 that didn't decompose (1 with graphite)."], "members": [{"member": "Si2Cl6 and then H2", "note": "Any metal from the precursor by itself grows at this compound face's rates, though it would soon cover the face, so such growth may be false. The precursor's carbon has no sink in the model's main runs, so any that stays shuts the face, and limits the growth by assumption. A lack of deposition by the precursor alone, or a window's upper end, is therefore no sign that it's stable. In the other limit, if its carbon can also become graphite with no barrier, which may be too easy, the precursor alone first goes on depositing at 500 °C in rev-vdW-DF2. Only bare C atoms and chains become graphite, so any other fragments can jam the face, and delay that by over 100 K. Near or below the simulated amounts of N*, DFT's layers rebuild the face or react, so their saturation is unsure, and a real face may go on reacting.", "rev-vdW-DF2": 0.0, "r²SCAN+rVV10": 0.0, "optB88-vdW": 0.0, "RPBE": 0.0}, {"member": "Si2H6", "note": "Any metal from the precursor by itself grows at this compound face's rates, though it would soon cover the face, so such growth may be false. The precursor's carbon has no sink in the model's main runs, so any that stays shuts the face, and limits the growth by assumption. A lack of deposition by the precursor alone, or a window's upper end, is therefore no sign that it's stable. In the other limit, if its carbon can also become graphite with no barrier, which may be too easy, the precursor alone first goes on depositing at 500 °C in rev-vdW-DF2. Only bare C atoms and chains become graphite, so any other fragments can jam the face, and delay that by over 100 K. Near or below the simulated amounts of N* and Si*, DFT's layers rebuild the face or react, so their saturation is unsure, and a real face may go on reacting.", "rev-vdW-DF2": 0.0, "r²SCAN+rVV10": 0.0, "optB88-vdW": 0.0, "RPBE": 0.0}, {"member": "Si3H8", "note": "Any metal from the precursor by itself grows at this compound face's rates, though it would soon cover the face, so such growth may be false. The precursor's carbon has no sink in the model's main runs, so any that stays shuts the face, and limits the growth by assumption. A lack of deposition by the precursor alone, or a window's upper end, is therefore no sign that it's stable. In the other limit, if its carbon can also become graphite with no barrier, which may be too easy, the precursor alone first goes on depositing at 500 °C in rev-vdW-DF2. Only bare C atoms and chains become graphite, so any other fragments can jam the face, and delay that by over 100 K. Near or below the simulated amounts of N* and Si*, DFT's layers rebuild the face or react, so their saturation is unsure, and a real face may go on reacting.", "rev-vdW-DF2": 0.0, "r²SCAN+rVV10": 0.0, "optB88-vdW": 0.0, "RPBE": 0.0}, {"member": "SiCl4 and then H2", "note": "Any metal from the precursor by itself grows at this compound face's rates, though it would soon cover the face, so such growth may be false. The precursor's carbon has no sink in the model's main runs, so any that stays shuts the face, and limits the growth by assumption. A lack of deposition by the precursor alone, or a window's upper end, is therefore no sign that it's stable. In the other limit, if its carbon can also become graphite with no barrier, which may be too easy, the precursor alone first goes on depositing at 500 °C in rev-vdW-DF2. Only bare C atoms and chains become graphite, so any other fragments can jam the face, and delay that by over 100 K. Near or below the simulated amounts of N*, DFT's layers rebuild the face or react, so their saturation is unsure, and a real face may go on reacting.", "rev-vdW-DF2": 0.0, "r²SCAN+rVV10": 0.0, "optB88-vdW": 0.0, "RPBE": 0.0}, {"member": "SiH2I2", "note": "Any metal from the precursor by itself grows at this compound face's rates, though it would soon cover the face, so such growth may be false. The precursor's carbon has no sink in the model's main runs, so any that stays shuts the face, and limits the growth by assumption. A lack of deposition by the precursor alone, or a window's upper end, is therefore no sign that it's stable. In the other limit, if its carbon can also become graphite with no barrier, which may be too easy, the precursor alone first goes on depositing at 500 °C in rev-vdW-DF2. Only bare C atoms and chains become graphite, so any other fragments can jam the face, and delay that by over 100 K. Near or below the simulated amounts of N* and Si*, DFT's layers rebuild the face or react, so their saturation is unsure, and a real face may go on reacting.", "rev-vdW-DF2": 0.0, "r²SCAN+rVV10": 0.0, "optB88-vdW": 0.0, "RPBE": 0.0}, {"member": "SiH3CH3", "note": "Any metal from the precursor by itself grows at this compound face's rates, though it would soon cover the face, so such growth may be false. The precursor's carbon has no sink in the model's main runs, so any that stays shuts the face, and limits the growth by assumption. A lack of deposition by the precursor alone, or a window's upper end, is therefore no sign that it's stable. In the other limit, if its carbon can also become graphite with no barrier, which may be too easy, the precursor alone first goes on depositing at 500 °C in rev-vdW-DF2. Only bare C atoms and chains become graphite, so any other fragments can jam the face, and delay that by over 100 K. Near or below the simulated amounts of N* and Si*, DFT's layers rebuild the face or react, so their saturation is unsure, and a real face may go on reacting.", "rev-vdW-DF2": 0.0, "r²SCAN+rVV10": 0.0, "optB88-vdW": 0.0, "RPBE": 0.0}, {"member": "SiH3Cl", "note": "Any metal from the precursor by itself grows at this compound face's rates, though it would soon cover the face, so such growth may be false. The precursor's carbon has no sink in the model's main runs, so any that stays shuts the face, and limits the growth by assumption. A lack of deposition by the precursor alone, or a window's upper end, is therefore no sign that it's stable. In the other limit, if its carbon can also become graphite with no barrier, which may be too easy, the precursor alone first goes on depositing at 500 °C in rev-vdW-DF2. Only bare C atoms and chains become graphite, so any other fragments can jam the face, and delay that by over 100 K. Near or below the simulated amounts of N* and Si*, DFT's layers rebuild the face or react, so their saturation is unsure, and a real face may go on reacting.", "rev-vdW-DF2": 0.0, "r²SCAN+rVV10": 0.0, "optB88-vdW": 0.0, "RPBE": 0.0}, {"member": "SiH3N(CH3)2", "note": "Any metal from the precursor by itself grows at this compound face's rates, though it would soon cover the face, so such growth may be false. At 350 to 400 °C in rev-vdW-DF2; 325 to 375 °C in r²SCAN+rVV10; 375 to 450 °C in optB88-vdW the deposit rises in step with the precursor's dose, though the precursor alone deposits almost nothing. That run has only the shared steps, and may crowd the precursor's own O, N or Si differently, so either result may be false. The precursor's carbon has no sink in the model's main runs, so any that stays shuts the face, and limits the growth by assumption. A lack of deposition by the precursor alone, or a window's upper end, is therefore no sign that it's stable. In the other limit, if its carbon can also become graphite with no barrier, which may be too easy, the precursor alone first goes on depositing at 500 °C in rev-vdW-DF2. Only bare C atoms and chains become graphite, so any other fragments can jam the face, and delay that by over 100 K. Near or below the simulated amounts of N* and Si*, DFT's layers rebuild the face or react, so their saturation is unsure, and a real face may go on reacting.", "rev-vdW-DF2": 0.0, "r²SCAN+rVV10": 0.0, "optB88-vdW": 0.0, "RPBE": 0.0}, {"member": "SiH4", "note": "Any metal from the precursor by itself grows at this compound face's rates, though it would soon cover the face, so such growth may be false. The precursor's carbon has no sink in the model's main runs, so any that stays shuts the face, and limits the growth by assumption. A lack of deposition by the precursor alone, or a window's upper end, is therefore no sign that it's stable. In the other limit, if its carbon can also become graphite with no barrier, which may be too easy, the precursor alone first goes on depositing at 500 °C in rev-vdW-DF2. Only bare C atoms and chains become graphite, so any other fragments can jam the face, and delay that by over 100 K. Near or below the simulated amounts of N* and Si*, DFT's layers rebuild the face or react, so their saturation is unsure, and a real face may go on reacting.", "rev-vdW-DF2": 0.0, "r²SCAN+rVV10": 0.0, "optB88-vdW": 0.0, "RPBE": 0.0}, {"member": "SiH4 and then H2", "note": "Any metal from the precursor by itself grows at this compound face's rates, though it would soon cover the face, so such growth may be false. The precursor's carbon has no sink in the model's main runs, so any that stays shuts the face, and limits the growth by assumption. A lack of deposition by the precursor alone, or a window's upper end, is therefore no sign that it's stable. In the other limit, if its carbon can also become graphite with no barrier, which may be too easy, the precursor alone first goes on depositing at 500 °C in rev-vdW-DF2. Only bare C atoms and chains become graphite, so any other fragments can jam the face, and delay that by over 100 K. Near or below the simulated amounts of N* and Si*, DFT's layers rebuild the face or react, so their saturation is unsure, and a real face may go on reacting.", "rev-vdW-DF2": 0.0, "r²SCAN+rVV10": 0.0, "optB88-vdW": 0.0, "RPBE": 0.0}, {"member": "SiHCl3 and then H2", "note": "Any metal from the precursor by itself grows at this compound face's rates, though it would soon cover the face, so such growth may be false. The precursor's carbon has no sink in the model's main runs, so any that stays shuts the face, and limits the growth by assumption. A lack of deposition by the precursor alone, or a window's upper end, is therefore no sign that it's stable. In the other limit, if its carbon can also become graphite with no barrier, which may be too easy, the precursor alone first goes on depositing at 500 °C in rev-vdW-DF2. Only bare C atoms and chains become graphite, so any other fragments can jam the face, and delay that by over 100 K. Near or below the simulated amounts of N*, DFT's layers rebuild the face or react, so their saturation is unsure, and a real face may go on reacting.", "rev-vdW-DF2": 0.0, "r²SCAN+rVV10": 0.0, "optB88-vdW": 0.0, "RPBE": 0.0}], "agreement": {"margin": 25.0, "all methods but RPBE": {"on_each_member's_sign": {"agree": 0, "disagree": 0, "too_close_to_tell": 11}, "on_each_pair's_order": {"agree": 0, "disagree": 0, "too_close_to_tell": 55}}, "all methods": {"on_each_member's_sign": {"agree": 0, "disagree": 0, "too_close_to_tell": 11}, "on_each_pair's_order": {"agree": 0, "disagree": 0, "too_close_to_tell": 55}}, "r²SCAN+rVV10 against rev-vdW-DF2": {"on_each_member's_sign": {"agree": 0, "disagree": 0, "too_close_to_tell": 11}, "on_each_pair's_order": {"agree": 0, "disagree": 0, "too_close_to_tell": 55}, "mean_difference": 0.0, "mean_absolute_difference_as_percent_of_the_mean_size": null, "mean_absolute_difference_in_changes_between_members_as_percent_of_their_mean_size": null}, "optB88-vdW against rev-vdW-DF2": {"on_each_member's_sign": {"agree": 0, "disagree": 0, "too_close_to_tell": 11}, "on_each_pair's_order": {"agree": 0, "disagree": 0, "too_close_to_tell": 55}, "mean_difference": 0.0, "mean_absolute_difference_as_percent_of_the_mean_size": null, "mean_absolute_difference_in_changes_between_members_as_percent_of_their_mean_size": null}, "RPBE against rev-vdW-DF2": {"on_each_member's_sign": {"agree": 0, "disagree": 0, "too_close_to_tell": 11}, "on_each_pair's_order": {"agree": 0, "disagree": 0, "too_close_to_tell": 55}, "mean_difference": 0.0, "mean_absolute_difference_as_percent_of_the_mean_size": null, "mean_absolute_difference_in_changes_between_members_as_percent_of_their_mean_size": null}}}]}